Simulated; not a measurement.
{"formula": "SrPtAl9", "space_group": "P6_3/mmc", "property": "orbital make-up of the electronic states", "method": {"name": "r²SCAN, with Löwdin's projections of the states", "program": "our DFT code", "known_error": "In our tests on 61 crystals, our DFT code and VASP agreed within 0.05 eV on a centre and 1 point on a share nine times in ten, but another choice of orbitals often changes a share by 10 to 60% of itself, and typically moves a centre by 0.1 eV, or by 0.3 for an early metal's d and 0.7 for a metal's p."}, "notes": ["Our DFT code projects the states on free atoms' orbitals, made orthogonal by Löwdin's method, and our own script averages over energy, so counts and shares are approximate.", "A shell's centre is the mean energy of the middle 80% of its filled states, over all its element's atoms, and its marks are the means around their 10% and 90% points. Its count includes its share of the bonds, so a formally empty shell has one too.", "Energies are from the Fermi level, and states are counted down to −12 eV, or −17 for Al 3p. A shell may have gaps between its marks, so its centre is a mean and needn't be a level. Weight in a distant band can pull a mark far out, and the centre too.", "Densities of states are of both spins, and are converged to about 5%, except beside narrow peaks and in dips. Those at the Fermi level are averaged over about 0.1 eV, so beside a steep edge they take in its tail.", "The rest of the states lies in shells that aren't named, such as most elements' outer s, or in no orbital, as between the atoms. Most metals' empty p shells aren't projected on, so their neighbours' counts and shares take in part of that weight.", "The empty d shell of Sr is projected on for the shares, and not for the counts.", "The d shell of Sr is wide enough to take in part of the neighbours' states, so its weight at the Fermi level can be too high.", "These states are calculated without spin–orbit coupling, which would split Pt 5d."], "structure": {"cell": {"a": 7.624, "c": 8.206}, "sites": [["Sr", "2b", 0, 0, 0.25], ["Pt", "2c", "1/3", "2/3", 0.25], ["Al", "6h", 0.5276, 0.0552, 0.25], ["Al", "12k", 0.2086, 0.4172, 0.0078]], "relaxed_in": "r²SCAN", "starting_structure": "a guess, made by putting other elements into another crystal's structure, and relaxing or resizing it with learned potentials"}, "values": {"filled_shells": {"Pt 5d": {"electrons_per_atom": 9.0, "centre_eV": -5.27, "lower_mark_eV": -6.6, "upper_mark_eV": -3.2}, "Al 3p": {"electrons_per_atom": 2.2, "centre_eV": -3.86, "lower_mark_eV": -8.2, "upper_mark_eV": -0.9}}, "states_at_the_fermi_level_per_eV_per_atom": 0.26, "mean_states_per_eV_per_atom_in_ranges_from_the_fermi_level": {"−1.5 to 0 eV": 0.32, "−0.3 to 0 eV": 0.3, "0 to 0.3 eV": 0.3, "0 to 1.5 eV": 0.35}, "shares_at_the_fermi_level_percent": {"Al 3p": 58, "Sr 4d": 9, "Pt 5d": 4, "the rest": 29}, "states_at_the_fermi_level_per_eV_per_atom_of_its_element": {"Sr 4d": 0.26, "Pt 5d": 0.11, "Al 3p": 0.18}}, "ground_state": {"method": "r²SCAN", "program": "our DFT code", "energy_above_hull_meV_per_atom": 18, "magnetic_order": "none"}, "notes_on_the_results": {"notes": ["Within 1.5 eV of the Fermi level the density of states, per eV and atom and averaged over about 0.1 eV, is highest (0.55) at +0.75 eV. It stays above half of that from +0.08 to +1.13 eV. Within 1.5 eV of the Fermi level it is lowest (0.25) at +1.20 eV."]}, "run_times": {"this_property": ["Our DFT code, r²SCAN single point with density of states, 2 runs (22 atoms, 180 k-points, 800-point k-mesh for the density of states): 21 to 22 s each on 16 vCPUs (AMD EPYC).", "Of these, the runs added for the analysis of the shells (methods run: r²SCAN) used 5.9 vCPU-minutes.", "Of these, the runs added for the analysis of the Fermi level (methods run: r²SCAN) used 5.6 vCPU-minutes.", "A calculation may also rest on runs that weren't added for it."]}}